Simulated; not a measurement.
{"formula": "K3CaIrO6", "space_group": "R-3c", "property": "magnetic ordering temperature, exchange couplings and magnons", "method": {"name": "r²SCAN linear response, with a classical Monte Carlo", "program": "The DFT code and UppASD 6.0.2"}, "notes": ["These values belong to the calculated collinear order, which may well not be the real one, and another order would have others.", "The spins are turned slightly, with all the electrons free to relax, and the energy is mapped on E = −Σ J e·e over pairs of unit vectors, so a positive J favours parallel spins.", "The Curie–Weiss temperature is much rougher than an ordering temperature, and can have the wrong sign where couplings compete.", "A coupling's neighbours are the number of such pairs that an atom of its first site has, on average.", "The values leave out spin–orbit coupling.", "The remaining notes are on the crystal's structure and ground state.", "Without a U, r²SCAN can turn an insulating oxide or halide with moments into a metal.", "The magnetic orders were compared without spin–orbit coupling, which is strong on Ir, and can change which is lowest.", "r²SCAN can give a metal moments that are too large, or that the real one lacks, and can choose the wrong order."], "caution": "Some of these results are doubtful; see the notes after them.", "values": {"curie_temperature_K": 87, "mean_field_temperature_K": 123, "curie_weiss_temperature_K": 123, "model_keeps_the_order": true, "magnon_bandwidth_meV": 62, "spin_wave_stiffness_meV_Å2": 159, "exchange_stiffness_pJ_per_m": 0.72, "mean_spins_with_what_they_induce_μB": {"Ir": 2.0}, "chief_couplings": [{"pair": "Ir–Ir", "distance_Å": 5.8, "neighbours": 2, "J_meV": 8.7}, {"pair": "Ir–Ir", "distance_Å": 6.24, "neighbours": 6, "J_meV": 2.4}, {"pair": "Ir–Ir", "distance_Å": 7.08, "neighbours": 6, "J_meV": 0.18}]}, "structure": {"cell": {"a": 10.276, "c": 11.603}, "sites": [["K", "18e", 0.3595, 0, 0.25], ["Ca", "6a", 0, 0, 0.25], ["Ir", "6b", 0, 0, 0], ["O", "36f", 0.0159, 0.1559, 0.4008]], "relaxed_in": "r²SCAN", "starting_structure": "a guess, made by putting other elements into another crystal's structure, and relaxing or resizing it with learned potentials"}, "ground_state": {"method": "r²SCAN", "program": "dft", "energy_above_hull_meV_per_atom": 26, "magnetic_order": "ferromagnetic"}, "notes_on_the_results": {"notes": ["An oxide or a halide without a gap is often a false metal, whose couplings can be far from the real crystal's.", "In this calculation it is a metal. The moment on O (0.15 μB) counts as induced, and not as a spin. Induced moments are by Hirshfeld's partitioning.", "All of one atom's couplings add up to: Ir +31.8 meV. The model fades them out between 12 and 24 Å, and each sum is of the faded ones, though the chief couplings are given whole.", "In the model this order is stable against every small turn, so no spiral, canting or other order lies lower.", "The magnons are from linear spin-wave theory without anisotropy. Their stiffness is the geometric mean of three principal values that run from 110 to 310 meV Å². The higher magnons would be broadened by the electrons' spin flips.", "The response is on a k-mesh of 250 points, with a smearing of 0.1 eV.", "A metal's distant couplings converge slowly. In our test on 142 metals of up to 16 atoms, by the force theorem, a k-mesh 1.5 times as fine, with the couplings faded out by 36 Å, changed the mean-field temperature by a median 1%. It changed those stiffnesses and magnon speeds that we would give as values by a median 3%, and one in ten by over 14%, and it reversed the order's stability against small turns in 9 of the metals.", "The remaining notes are on the crystal's structure and ground state.", "The Ir ions lie on a symmetry axis and, by a rough count from the net moment, may have their d level partly filled. Uniform strains that split it led to no clearly lower state, but no run started from a Jahn–Teller distortion that alternates from ion to ion. So r²SCAN could have missed a gap that needs such a distortion, or an order of the orbitals or charges."]}, "run_times": {"this_property": ["r²SCAN single point with exchange couplings (22 atoms, 250 k-points, spin-polarised): 5.3 min on 8 vCPUs (Intel Xeon).", "UppASD, classical Heisenberg Monte Carlo temperature scan with the model's ground state and spin waves (2 spins and 326 couplings per cell, supercells of some thousands of spins): 2.1 min on 2 vCPUs (AMD EPYC).", "Together these used 46 vCPU-minutes."]}}